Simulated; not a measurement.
{"material": "amorphous Si₇₉Al₁₂Ti₉ oxynitride with 37% N", "family": "silicate, aluminate and oxynitride glasses", "design": {"Al": 12, "Mg": 0, "Sr": 0, "La": 0, "Y": 0, "Sc": 0, "Ta": 0, "Ti": 9, "nitrogen": 37}, "nominal_atomic_percent": {"Si": 29.96, "Al": 4.55, "Ti": 3.41, "O": 39.11, "N": 22.97}, "method": "One small cell of this glass, which a learned potential quenched from the melt. r²SCAN in the DFT code relaxed the atoms without spin, in a cell whose volume the potential had set, and HSE06 was run on the result. A gap lies between a cell's highest filled and lowest empty levels at Γ, so tail and defect states count. The formation energy is from the elements' crystals and O₂ and N₂ molecules, with no correction. The quench is many orders of magnitude faster than any real melt's, and the glass has no hydrogen or pores, so a deposited film may be denser or lighter. This composition may crystallise, unmix or lose nitrogen when it is really melted.", "check_against_measurements": "None of these values has been checked against measurements.", "atoms_in_the_cell": {"Al": 3, "N": 19, "O": 32, "Si": 25, "Ti": 3}, "shows_crystalline_order": false, "formation_energy_ev_per_atom": -2.145, "r2scan_gap_ev": 0.95, "hse06_gap_ev": 2.003, "relaxation": {"converged": true, "steps": 8, "energy_change_ev": -0.231, "largest_force_left_ev_per_angstrom": 0.024}, "structure_from_the_learned_potential": {"cubic_cell_side_angstrom": 10.166, "positions_angstrom": {"Al": [[8.1, 0.606, 0.713], [1.169, 2.881, 3.959], [6.64, 3.546, 6.544]], "N": [[8.17, 9.635, 6.983], [4.03, 6.036, 2.181], [4.592, 8.143, 3.912], [6.819, 7.557, 2.167], [0.259, 2.394, 5.511], [6.771, 9.56, 0.038], [0.129, 7.804, 6.107], [2.93, 8.096, 6.569], [9.416, 6.703, 3.518], [4.047, 9.726, 8.875], [2.024, 7.175, 3.935], [0.322, 3.233, 0.27], [1.832, 7.067, 0.752], [7.797, 2.491, 0.323], [1.33, 9.081, 8.648], [1.059, 1.664, 2.592], [2.864, 4.607, 10.017], [9.064, 8.048, 0.509], [2.14, 1.597, 9.888]], "O": [[1.419, 6.471, 8.257], [6.326, 5.145, 7.46], [6.812, 6.798, 9.681], [9.727, 3.898, 3.707], [7.645, 7.801, 5.099], [1.621, 9.481, 1.591], [5.235, 1.588, 0.204], [2.994, 0.104, 3.71], [4.252, 6.034, 5.345], [5.339, 3.519, 5.372], [7.867, 0.444, 2.439], [5.632, 0.502, 3.883], [3.82, 3.533, 2.432], [8.448, 4.747, 9.084], [0.434, 9.337, 3.893], [8.027, 6.864, 7.326], [8.139, 4.149, 5.844], [5.523, 4.179, 0.557], [9.624, 1.679, 7.896], [6.294, 2.598, 2.509], [5.488, 7.868, 7.081], [2.049, 1.045, 7.249], [6.398, 6.064, 3.974], [7.859, 1.98, 4.533], [1.43, 3.444, 7.901], [9.847, 0.511, 0.45], [1.276, 5.168, 2.46], [8.817, 4.895, 1.487], [4.536, 9.627, 1.589], [3.843, 6.97, 8.958], [2.533, 3.695, 4.671], [7.043, 2.047, 7.342]], "Si": [[3.383, 7.441, 5.004], [5.147, 10.114, 0.1], [7.747, 7.108, 3.569], [1.779, 3.312, 9.497], [1.371, 7.893, 7.372], [2.46, 6.279, 9.534], [4.043, 4.531, 1.166], [8.883, 3.803, 0.216], [2.402, 0.306, 8.71], [6.929, 1.352, 3.348], [8.63, 8.167, 6.48], [0.79, 1.651, 0.877], [2.276, 6.495, 2.296], [4.462, 9.737, 3.229], [7.452, 5.886, 8.523], [6.213, 2.722, 0.866], [7.393, 8.008, 0.517], [5.339, 6.982, 2.865], [0.834, 2.148, 7.07], [8.241, 0.999, 7.405], [9.832, 5.227, 2.697], [0.455, 7.77, 4.379], [4.107, 8.224, 7.925], [8.974, 3.088, 4.993], [1.502, 0.065, 3.002]], "Ti": [[6.088, 6.546, 6.029], [4.139, 4.186, 4.216], [0.574, 8.619, 0.297]]}}, "structure_relaxed_by_dft": {"cubic_cell_side_angstrom": 10.166, "positions_angstrom": {"Al": [[8.116, 0.602, 0.704], [1.202, 2.914, 3.929], [6.64, 3.511, 6.505]], "N": [[8.168, 9.597, 7.075], [4.03, 5.963, 2.259], [4.588, 8.161, 3.901], [6.814, 7.531, 2.149], [0.301, 2.421, 5.483], [6.776, 9.555, 0.023], [0.115, 7.802, 6.122], [2.92, 8.104, 6.574], [9.409, 6.727, 3.512], [4.061, 9.747, 8.861], [2.033, 7.185, 3.949], [0.33, 3.226, 0.283], [1.862, 7.067, 0.775], [7.801, 2.483, 0.317], [1.346, 9.088, 8.651], [1.074, 1.661, 2.596], [2.859, 4.605, 10.025], [9.068, 8.048, 0.465], [2.125, 1.595, 9.872]], "O": [[1.398, 6.483, 8.281], [6.321, 5.125, 7.464], [6.806, 6.784, 9.671], [9.707, 3.892, 3.674], [7.631, 7.8, 5.114], [1.61, 9.467, 1.626], [5.243, 1.595, 0.247], [2.991, 0.098, 3.729], [4.276, 6.064, 5.342], [5.363, 3.593, 5.307], [7.866, 0.445, 2.424], [5.634, 0.516, 3.862], [3.8, 3.462, 2.41], [8.465, 4.739, 9.081], [0.437, 9.345, 3.942], [8.026, 6.829, 7.323], [8.15, 4.128, 5.842], [5.525, 4.184, 0.579], [9.591, 1.686, 7.822], [6.338, 2.625, 2.526], [5.447, 7.811, 7.049], [2.047, 1.055, 7.237], [6.4, 6.088, 3.993], [7.875, 1.955, 4.553], [1.405, 3.444, 7.91], [9.863, 0.502, 0.424], [1.271, 5.172, 2.495], [8.813, 4.917, 1.479], [4.543, 9.631, 1.581], [3.834, 6.996, 8.962], [2.568, 3.739, 4.678], [7.0, 2.013, 7.323]], "Si": [[3.39, 7.476, 5.006], [5.157, 10.131, 0.096], [7.734, 7.119, 3.567], [1.775, 3.301, 9.493], [1.356, 7.906, 7.39], [2.453, 6.291, 9.55], [4.032, 4.484, 1.171], [8.891, 3.793, 0.22], [2.407, 0.322, 8.689], [6.946, 1.352, 3.347], [8.613, 8.153, 6.502], [0.797, 1.64, 0.881], [2.279, 6.5, 2.31], [4.457, 9.767, 3.213], [7.459, 5.862, 8.529], [6.228, 2.73, 0.889], [7.396, 8.008, 0.492], [5.331, 6.976, 2.881], [0.831, 2.15, 7.059], [8.211, 0.984, 7.391], [9.822, 5.239, 2.69], [0.459, 7.773, 4.404], [4.075, 8.243, 7.932], [8.989, 3.08, 4.975], [1.5, 0.059, 3.022]], "Ti": [[6.075, 6.504, 6.051], [4.137, 4.222, 4.149], [0.564, 8.65, 0.298]]}}, "run_times": ["a learned potential's quench at 7 K/ps in LAMMPS, 4 melts to a run, 4 runs (401 to 403 atoms): 3,933 to 5,046 s each on 4 vCPUs (AMD EPYC).", "a learned potential's quench of 6 small cells in LAMMPS (79 atoms): 299 s on 4 vCPUs (AMD EPYC).", "r²SCAN relaxation, 6 runs (79 to 82 atoms): 17 to 127 s each on 16 vCPUs (AMD EPYC, Intel Xeon).", "r²SCAN single point, 6 runs (79 to 82 atoms): 6 to 14 s each on 16 vCPUs (AMD EPYC, Intel Xeon).", "HSE06 single point, 6 runs (79 to 82 atoms): 14 to 36 s each on 16 vCPUs (AMD EPYC, Intel Xeon)."]}